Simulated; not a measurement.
{"series": "Defects on a site of Cu in cuprite Cu2O, at the charge +1", "what_changes": "the guest", "about": "These values are gathered from the members' own records, and the series may have further members that aren't given here. A pair of members is compared in the methods that have both. The methods disagree on it if two put it in opposite orders, each by more than any stated margin, and it's otherwise too close to tell if one is within that margin. Signs are counted likewise. A percentage is null where the mean size is within the margin. Agreement between methods doesn't show that they're right.", "quantities": [{"quantity": "the relaxation volume with the Fermi level tied to the conduction band's edge, in Å³", "methods_and_checks": ["Plane-wave PAW DFT, from supercells' stresses, with each method on its own lattice. Against measurements, and as a share of their mean size, HSE06 missed the volumes of 12 dopants in Si, Ge, GaAs and diamond by 20% on average, the pressure shifts of 16 levels in Si, Ge, GaAs and InP by 19%, and the traceless dipoles of 6 defects in Si and diamond by 26%, with every clear sign right. Most of those levels' shifts are largely the band's own. No other host was checked, and so no oxide or nitride."], "members": [{"member": "Mg on a site of Cu", "HSE06": -5.7, "DD-r²SCAN": -8.1, "r²SCAN": -9.8}, {"member": "Zn on a site of Cu", "HSE06": 6.8, "DD-r²SCAN": 6.0, "HSEsol": 6.5}], "agreement": {"margin": 0.7, "all methods": {"on_each_member's_sign": {"agree": 2, "disagree": 0}, "on_each_pair's_order": {"agree": 1, "disagree": 0}}, "DD-r²SCAN against HSE06": {"on_each_member's_sign": {"agree": 2, "disagree": 0}, "on_each_pair's_order": {"agree": 1, "disagree": 0}, "mean_difference": -1.6, "mean_absolute_difference_as_percent_of_the_mean_size": 25.6, "mean_absolute_difference_in_changes_between_members_as_percent_of_their_mean_size": 12.8}}}]}